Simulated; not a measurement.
{"subject": "Diffusion of C along the coincidence interface of Cu(111) with Mo(110)", "series": ["Solutes and the host's own atoms diffusing along the coincidence interface of Cu(111) with Mo(110), in which the moving element changes", "Diffusion of C along interfaces of Cu (fcc), in which the liner or cap changes"], "method": "Plane-wave PAW r²SCAN, at a cutoff of 450 eV, with no spin–orbit coupling, zero-point energy, tunnelling or entropy. The periodic cell has 184 sites and one defect, 8.8 Å from its images. Its size is fixed, as are the atoms at its second interface, 12.6 Å away through the Cu and 9.0 Å on the other side. The perfect crystal's cell has 108 sites, and meshes that are about as dense. A learned potential proposed the defect's forms and the hops between them, some of several atoms at once, from 4.5 Å into the Cu, where heights are negative, to 1.0 Å beyond the interface. The guest wasn't tried on the sites of the Mo or inside that, where it may lie lower. An optimiser of ours then relaxed on r²SCAN's forces the forms that might be lowest, and the forms and saddles of the lowest routes, aiming at 0.03 eV/Å, on 3 k-points and with a Gaussian smearing of 0.25 eV. Those runs had no spin. Hops in which atoms pass from site to site in a ring round the cell were left out. Each relaxed hop was traced from end to end, in steps that move no atom by more than about 1 Å, so a short one may have no points but its ends and its top. No frequencies were calculated. Each energy is a single point on 24 k-points, with a search for lower electronic states, extrapolated from a smearing of 0.15 eV. There the program solves a few k-points and interpolates to the rest, and the search's trials take a coarser mesh. The other methods are such single points on r²SCAN's deciding structures, on 24 k-points, scaled to their own volume of Cu: PBEsol (390 eV, lengths × 0.9964) and RPBE (390 eV, lengths × 1.0269). Lengths, charges and moments are r²SCAN's. A route is a chain of hops that carries C on without end, at least partly along the named direction, and its migration barrier is its highest point over that defect's lowest form. Each activation energy counts from the lowest state in its own cell, so where the interface binds the mover it can have a higher one than the crystal and still carry more. An activation energy adds the cost of forming that defect from the lowest state of C in the same cell, with the host's atoms taken from or given to the perfect crystal. C was made to travel only as an interstitial.", "known_errors": "In random cases without a gap, a second search, twice as hard and on another potential, changed the easiest direction's value by 0.03 eV on average (2% of the mean value), and by over 0.1 eV in 4 of 32, and the other direction's by 0.02 eV on average (1% of the mean value), and by over 0.1 eV in 3 of 32. In tests, mostly of metals' grain boundaries, a new search in a cell of about twice the area changed the easiest direction's value by 0.15 eV on average (8% of the mean value), and by over 0.1 eV in 7 of 12, and the other direction's by 0.13 eV on average (6% of the mean value), and by over 0.1 eV in 3 of 11. One ordered boundary or interface at 0 K isn't a real one, which is more disordered and has many routes.", "lab_check": "This sort missed its lab check, of activation energies along wires' interfaces. Differences between liners or caps were off by 0.39 eV, or 128% of their measured size. Real liners and caps are often amorphous, and ours are crystals.", "clean_interface": {"method": "r²SCAN", "surface_cells_of_wire_and_partner": [10, 8], "angle_between_their_shortest_lattice_vectors_deg": 5.3, "wire_strain_percent": 0, "partner_principal_strains_percent": [0.3, -1.7], "wire_thickness_A": 12.6, "partner_thickness_A": 9.0, "wire_atoms_in_a_full_layer": 20, "wire_atoms_added_at_the_interface": 0, "wires_outer_layers": [{"atoms": 20, "spacing_from_the_partners_first_layer_A": 2.26}], "pairs_across_the_interface": {"Cu-Mo": {"shortest_A": 2.63, "within_3.43_A": {"pairs_per_nm2": 54.2, "mean_A": 2.83}}}, "work_of_separation_J_m2": 3.59, "work_of_parting_one_layer_within_the_wire_J_m2": 3.09, "found_by": "learned potentials' searches over translations and the number of the wire's atoms, with the lowest forms relaxed in r²SCAN. The orientation and termination were chosen, and the interface was kept sharp."}, "doubts": ["Some of these results are doubtful; see the notes after them."], "in_the_perfect_crystal": [{"defect": "C on a site", "searched": {"PET-MAD": {"starts": 5, "forms": 1}, "r²SCAN": {"forms": 1}}, "forms": [{"form": "A", "C": {"neighbours_A": {"Cu": [1.89, 1.89, 1.89, 1.89, 2.04]}, "next_atom_beyond_those_A": 2.96, "Voronoi_volume_A3": 9.7, "from_the_nearest_Cu_site_A": 1.55, "Bader_charge_e": -0.89}, "over_the_lowest_form_eV": {"r²SCAN": 0.0}}], "lowest_form_over_the_lowest_state_of_C_here_eV": {"r²SCAN": 1.0, "PBEsol": 1.09, "RPBE": 0.93}}, {"defect": "C as an interstitial", "searched": {"PET-MAD": {"starts": 19, "forms": 1, "paths": 3}, "r²SCAN": {"forms": 1, "paths": 1}}, "forms": [{"form": "A", "C": {"neighbours_A": {"Cu": [1.9, 1.91, 1.91, 1.91, 1.91, 1.91]}, "next_atom_beyond_those_A": 3.13, "Voronoi_volume_A3": 6.9, "Bader_charge_e": -1.01}, "over_the_lowest_form_eV": {"r²SCAN": 0.0}}], "lowest_form_over_the_lowest_state_of_C_here_eV": {"r²SCAN": 0.0, "PBEsol": 0.0, "RPBE": 0.0}, "main_hops": [{"hop": 1, "between_forms": ["A", "A"], "atoms_that_move_A": [["C", 2.53]], "C_at_the_top": {"neighbours_A": {"Cu": [1.78, 1.78, 2.07, 2.07, 2.08, 2.08]}, "next_atom_beyond_those_A": 2.88, "Voronoi_volume_A3": 7.6, "Bader_charge_e": -0.94}, "top_over_its_two_ends_eV": {"r²SCAN": [1.16, 1.16]}, "top_over_the_lowest_form_eV": {"r²SCAN": 1.16}}], "lowest_route_in_any_direction": {"hops_in_a_repeat": 1, "repeat_A": 2.53, "highest_hop": 1, "migration_barrier_eV": {"r²SCAN": 1.16, "PBEsol": 1.2, "RPBE": 1.06}}}], "at_the_interface": [{"defect": "C on a site", "searched": {"PET-MAD": {"starts": 28, "forms": 13}, "r²SCAN": {"forms": 6}}, "forms": [{"form": "A", "C": {"height_A": -0.01, "neighbours_A": {"Cu": [1.97, 1.98], "Mo": [2.04, 2.04, 2.33, 2.54]}, "next_atom_beyond_those_A": 3.02, "Voronoi_volume_A3": 10.9, "from_the_nearest_Cu_site_A": 1.42, "Bader_charge_e": -1.24}, "over_the_lowest_form_eV": {"r²SCAN": 0.0}}, {"form": "B", "C": {"height_A": -0.04, "neighbours_A": {"Cu": [1.98, 1.98], "Mo": [2.04, 2.04]}, "next_atom_beyond_those_A": 2.32, "Voronoi_volume_A3": 11.0, "from_the_nearest_Cu_site_A": 1.48, "Bader_charge_e": -1.24}, "over_the_lowest_form_eV": {"r²SCAN": 0.02}}], "lowest_form_over_the_lowest_state_of_C_here_eV": {"r²SCAN": 0.89, "PBEsol": 1.01, "RPBE": 0.95}}, {"defect": "C as an interstitial", "searched": {"PET-MAD": {"starts": 108, "forms": 23, "paths": 55}, "r²SCAN": {"forms": 6, "paths": 7}}, "forms": [{"form": "A", "C": {"height_A": 0.01, "neighbours_A": {"Cu": [1.93, 1.96, 1.96], "Mo": [2.06, 2.06, 2.14]}, "next_atom_beyond_those_A": 2.95, "Voronoi_volume_A3": 8.3, "Bader_charge_e": -1.31}, "over_the_lowest_form_eV": {"r²SCAN": 0.0}}, {"form": "B", "C": {"height_A": -0.01, "neighbours_A": {"Cu": [1.93, 1.96, 1.97], "Mo": [2.06, 2.06, 2.13]}, "next_atom_beyond_those_A": 2.96, "Voronoi_volume_A3": 8.3, "Bader_charge_e": -1.32}, "over_the_lowest_form_eV": {"r²SCAN": 0.02}}, {"form": "C", "C": {"height_A": 0.01, "neighbours_A": {"Cu": [1.92, 1.94, 2.02], "Mo": [2.03, 2.1, 2.15]}, "next_atom_beyond_those_A": 2.92, "Voronoi_volume_A3": 8.4, "Bader_charge_e": -1.31}, "over_the_lowest_form_eV": {"r²SCAN": 0.04}}, {"form": "D", "C": {"height_A": -0.0, "neighbours_A": {"Cu": [1.92, 1.93, 2.03], "Mo": [2.03, 2.1, 2.15]}, "next_atom_beyond_those_A": 2.91, "Voronoi_volume_A3": 8.4, "Bader_charge_e": -1.32}, "over_the_lowest_form_eV": {"r²SCAN": 0.06}}, {"form": "E", "C": {"height_A": 0.33, "neighbours_A": {"Cu": [2.01, 2.01], "Mo": [2.02, 2.02, 2.25, 2.27]}, "next_atom_beyond_those_A": 2.69, "Voronoi_volume_A3": 9.0, "Bader_charge_e": -1.32}, "over_the_lowest_form_eV": {"r²SCAN": 0.12}}, {"form": "F", "C": {"height_A": 0.03, "neighbours_A": {"Cu": [1.9, 1.94, 2.16], "Mo": [2.0, 2.11, 2.23]}, "next_atom_beyond_those_A": 2.7, "Voronoi_volume_A3": 8.6, "Bader_charge_e": -1.3}, "over_the_lowest_form_eV": {"r²SCAN": 0.14}}], "lowest_form_over_the_lowest_state_of_C_here_eV": {"r²SCAN": 0.0, "PBEsol": 0.0, "RPBE": 0.0}, "main_hops": [{"hop": 1, "between_forms": ["E", "D"], "atoms_that_move_A": [["C", 3.14]], "C_at_the_top": {"height_A": -0.16, "neighbours_A": {"Cu": [1.87, 1.9, 2.32, 2.34], "Mo": [1.99, 2.01]}, "next_atom_beyond_those_A": 2.87, "Voronoi_volume_A3": 8.9, "Bader_charge_e": -1.17}, "top_over_its_two_ends_eV": {"r²SCAN": [0.8, 0.87]}, "top_over_the_lowest_form_eV": {"r²SCAN": 0.93}}, {"hop": 2, "between_forms": ["C", "F"], "atoms_that_move_A": [["C", 2.79]], "C_at_the_top": {"height_A": -0.15, "neighbours_A": {"Cu": [1.87, 1.9, 2.26, 2.41], "Mo": [1.99, 2.01]}, "next_atom_beyond_those_A": 2.87, "Voronoi_volume_A3": 8.9, "Bader_charge_e": -1.17}, "top_over_its_two_ends_eV": {"r²SCAN": [0.91, 0.81]}, "top_over_the_lowest_form_eV": {"r²SCAN": 0.94}}, {"hop": 3, "between_forms": ["B", "D"], "atoms_that_move_A": [["C", 2.67]], "C_at_the_top": {"height_A": -0.16, "neighbours_A": {"Cu": [1.85, 1.93, 2.24, 2.45], "Mo": [1.97, 2.04]}, "next_atom_beyond_those_A": 2.82, "Voronoi_volume_A3": 8.9, "Bader_charge_e": -1.17}, "top_over_its_two_ends_eV": {"r²SCAN": [1.08, 1.04]}, "top_over_the_lowest_form_eV": {"r²SCAN": 1.1}}, {"hop": 4, "between_forms": ["A", "C"], "atoms_that_move_A": [["C", 2.66]], "C_at_the_top": {"height_A": -0.13, "neighbours_A": {"Cu": [1.85, 1.93, 2.19], "Mo": [1.96, 2.04]}, "next_atom_beyond_those_A": 2.52, "Voronoi_volume_A3": 8.9, "Bader_charge_e": -1.17}, "top_over_its_two_ends_eV": {"r²SCAN": [1.13, 1.09]}, "top_over_the_lowest_form_eV": {"r²SCAN": 1.13}}, {"hop": 5, "between_forms": ["A", "C"], "atoms_that_move_A": [["C", 2.62]], "C_at_the_top": {"height_A": -0.12, "neighbours_A": {"Cu": [1.82, 1.97, 2.13], "Mo": [1.94, 2.06]}, "next_atom_beyond_those_A": 2.64, "Voronoi_volume_A3": 9.0, "Bader_charge_e": -1.17}, "top_over_its_two_ends_eV": {"r²SCAN": [1.44, 1.4]}, "top_over_the_lowest_form_eV": {"r²SCAN": 1.44}}], "lowest_route_along_[-101]": {"hops_in_a_repeat": 10, "repeat_A": {"[-101]": 12.64, "[1-21]": 0.0}, "highest_hop": 4, "migration_barrier_eV": {"r²SCAN": 1.13, "PBEsol": 1.14, "RPBE": 0.98}}, "lowest_route_along_[1-21]": {"hops_in_a_repeat": 2, "repeat_A": {"[-101]": 0.0, "[1-21]": 4.38}, "highest_hop": 5, "migration_barrier_eV": {"r²SCAN": 1.44, "PBEsol": 1.46, "RPBE": 1.22}}}], "result": {"in the perfect crystal": {"carried_in_r²SCAN_by": "C as an interstitial", "activation_energy_eV": {"r²SCAN": 1.16, "PBEsol": 1.2, "RPBE": 1.06}}, "along [-101]": {"carried_in_r²SCAN_by": "C as an interstitial", "activation_energy_eV": {"r²SCAN": 1.13, "PBEsol": 1.14, "RPBE": 0.98}}, "along [1-21]": {"carried_in_r²SCAN_by": "C as an interstitial", "activation_energy_eV": {"r²SCAN": 1.44, "PBEsol": 1.46, "RPBE": 1.22}}, "segregation_energy_eV_negative_if_bound": {"r²SCAN": -1.99, "PBEsol": -1.96, "RPBE": -2.03}, "easiest_top_over_the_lowest_state_in_the_perfect_crystal_eV": {"r²SCAN": -0.87, "PBEsol": -0.82, "RPBE": -1.05}, "easiest_direction_less_the_perfect_crystal_eV": {"r²SCAN": -0.03, "PBEsol": -0.06, "RPBE": -0.08}, "agreement": "In PBEsol and RPBE the activation energy is lower along the interface. In r²SCAN the difference is within 0.05 eV of zero. They span 0.05 eV, or 62% of the largest.", "with_the_segregation_energy_counted": {"about": "That difference plus the segregation energy is the change in the activation energy of the flux of C, while it's dilute and in equilibrium with the perfect crystal. A strongly bound one soon fills its sites, and then gains less.", "easiest_direction_less_the_perfect_crystal_eV": {"r²SCAN": -2.03, "PBEsol": -2.02, "RPBE": -2.11}, "agreement": "The methods agree on the sign. In r²SCAN, PBEsol and RPBE that flux has a lower activation energy along the interface. They span 0.09 eV, or 4% of the largest."}, "log10_rates": {"about": "The common logarithm of (kT/h) exp(−E/kT), per second, with that activation energy as E. The prefactor is assumed, and entropies and correlation are left out, so it may be off by a few powers of ten.", "at_100_C": {"easiest direction": {"r²SCAN": -2.4, "PBEsol": -2.5, "RPBE": -0.3, "spread": 2.2}, "perfect crystal": {"r²SCAN": -2.8, "PBEsol": -3.3, "RPBE": -1.4, "spread": 1.9}}, "at_400_C": {"easiest direction": {"r²SCAN": 4.7, "PBEsol": 4.6, "RPBE": 5.8, "spread": 1.2}, "perfect crystal": {"r²SCAN": 4.5, "PBEsol": 4.2, "RPBE": 5.2, "spread": 1.0}}}}, "structures": {"of": "C as an interstitial, at the interface, relaxed in r²SCAN", "cell_A": [[0.0, 8.7579, 0.0], [-12.641, 0.0, 0.0], [0.0, 0.8356, 21.565]], "interface_at_z_A": 10.78, "symbols": "Cu Cu Cu Cu Cu Cu Cu Cu Cu Cu Mo Mo Mo Mo Mo Mo Mo Mo Cu Cu Cu Cu Cu Cu Cu Cu Cu Cu Mo Mo Mo Mo Mo Mo Mo Mo Cu Cu Cu Cu Cu Cu Cu Cu Cu Cu Cu Cu Cu Cu Cu Cu Cu Cu Cu Cu Cu Cu Cu Cu Cu Cu Cu Cu Cu Cu Cu Cu Cu Cu Cu Cu Cu Cu Cu Cu Cu Cu Cu Cu Cu Cu Cu Cu Cu Cu Mo Mo Mo Mo Mo Mo Mo Mo Mo Mo Mo Mo Mo Mo Mo Mo Mo Mo Mo Mo Mo Mo Mo Mo Cu Cu Cu Cu Cu Cu Cu Cu Cu Cu Cu Cu Cu Cu Cu Cu Cu Cu Cu Cu Cu Cu Cu Cu Cu Cu Cu Cu Cu Cu Cu Cu Cu Cu Cu Cu Cu Cu Cu Cu Cu Cu Cu Cu Cu Cu Cu Cu Cu Cu Mo Mo Mo Mo Mo Mo Mo Mo Mo Mo Mo Mo Mo Mo Mo Mo Mo Mo Mo Mo Mo Mo Mo Mo C", "lowest_form_A": [[-3.46, 3.55, 20.86], [-4.74, 1.41, 20.83], [-0.95, 3.27, 20.89], [-2.2, 1.24, 20.91], [-11.06, 3.08, 20.79], [-12.34, 0.94, 20.82], [-8.52, 3.27, 20.89], [-9.78, 0.94, 20.82], [-6.01, 3.55, 20.86], [-7.27, 1.24, 20.91], [-3.16, 2.21, 18.61], [-1.58, 4.44, 18.61], [-12.64, 2.3, 18.58], [-11.06, 4.5, 18.57], [-9.48, 2.3, 18.58], [-7.9, 4.44, 18.61], [-6.32, 2.21, 18.61], [-4.74, 4.38, 18.6], [-3.46, 7.93, 20.86], [-4.74, 5.79, 20.83], [-0.95, 7.64, 20.89], [-2.2, 5.62, 20.91], [-11.06, 7.46, 20.79], [-12.34, 5.32, 20.82], [-8.52, 7.64, 20.89], [-9.78, 5.32, 20.82], [-6.01, 7.93, 20.86], [-7.27, 5.62, 20.91], [-3.16, 6.59, 18.61], [-1.58, 8.82, 18.61], [-12.64, 6.68, 18.58], [-11.06, 8.88, 18.57], [-9.48, 6.68, 18.58], [-7.9, 8.82, 18.61], [-6.32, 6.59, 18.61], [-4.74, 8.76, 18.6], [-2.23, 1.84, 1.4], [-3.49, 4.07, 1.39], [-12.32, 1.74, 1.34], [-0.96, 3.97, 1.37], [-9.79, 1.74, 1.34], [-11.06, 3.91, 1.33], [-7.24, 1.84, 1.4], [-8.51, 3.97, 1.37], [-4.74, 1.89, 1.38], [-5.98, 4.07, 1.39], [-7.26, 3.28, 3.44], [-8.52, 1.07, 3.42], [-4.74, 3.3, 3.45], [-5.99, 1.1, 3.46], [-2.21, 3.28, 3.44], [-3.48, 1.1, 3.46], [-12.32, 3.25, 3.4], [-0.95, 1.07, 3.42], [-9.79, 3.25, 3.4], [-11.06, 1.05, 3.4], [-6.0, 2.56, 5.5], [-7.27, 0.36, 5.5], [-3.46, 2.56, 5.5], [-4.73, 0.37, 5.52], [-0.93, 2.53, 5.48], [-2.2, 0.36, 5.5], [-11.05, 2.52, 5.47], [-12.31, 0.33, 5.47], [-8.54, 2.53, 5.48], [-9.8, 0.33, 5.47], [-4.73, 1.86, 7.56], [-6.02, 4.06, 7.53], [-2.18, 1.83, 7.55], [-3.45, 4.06, 7.53], [-12.3, 1.75, 7.55], [-0.91, 3.97, 7.54], [-9.81, 1.75, 7.55], [-11.05, 3.93, 7.56], [-7.28, 1.83, 7.55], [-8.56, 3.98, 7.54], [-3.45, 1.27, 9.64], [-4.73, 3.4, 9.54], [-0.95, 1.03, 9.61], [-2.18, 3.35, 9.6], [-11.05, 0.88, 9.68], [-12.33, 3.1, 9.66], [-8.52, 1.04, 9.6], [-9.78, 3.11, 9.66], [-6.02, 1.28, 9.64], [-7.28, 3.36, 9.6], [-11.04, 2.28, 11.92], [-9.46, 4.45, 11.92], [-7.89, 2.24, 11.9], [-6.34, 4.39, 11.97], [-4.72, 2.14, 11.91], [-3.1, 4.39, 11.97], [-1.55, 2.25, 11.9], [-12.62, 4.46, 11.92], [-12.63, 2.26, 14.13], [-11.05, 4.46, 14.13], [-9.47, 2.26, 14.13], [-7.91, 4.43, 14.16], [-6.31, 2.22, 14.14], [-4.73, 4.4, 14.18], [-3.15, 2.22, 14.14], [-1.55, 4.43, 14.16], [-1.57, 2.25, 16.39], [-12.63, 4.46, 16.37], [-11.05, 2.28, 16.37], [-9.47, 4.46, 16.37], [-7.89, 2.24, 16.39], [-6.32, 4.42, 16.39], [-4.73, 2.22, 16.39], [-3.14, 4.42, 16.4], [-2.23, 6.22, 1.4], [-3.49, 8.44, 1.39], [-12.32, 6.12, 1.34], [-0.96, 8.35, 1.37], [-9.79, 6.12, 1.34], [-11.06, 8.29, 1.33], [-7.24, 6.22, 1.4], [-8.51, 8.35, 1.37], [-4.74, 6.27, 1.38], [-5.98, 8.44, 1.39], [-7.26, 7.66, 3.45], [-8.53, 5.46, 3.42], [-4.74, 7.68, 3.46], [-6.0, 5.49, 3.45], [-2.21, 7.66, 3.45], [-3.48, 5.49, 3.45], [-12.32, 7.63, 3.4], [-0.94, 5.45, 3.42], [-9.79, 7.63, 3.4], [-11.06, 5.43, 3.4], [-6.0, 6.94, 5.51], [-7.28, 4.74, 5.49], [-3.46, 6.94, 5.51], [-4.73, 4.76, 5.5], [-0.93, 6.91, 5.48], [-2.19, 4.74, 5.49], [-11.05, 6.9, 5.47], [-12.31, 4.71, 5.47], [-8.54, 6.91, 5.48], [-9.8, 4.71, 5.47], [-4.73, 6.26, 7.56], [-6.01, 8.43, 7.57], [-2.17, 6.21, 7.55], [-3.46, 8.42, 7.57], [-12.29, 6.13, 7.55], [-0.91, 8.36, 7.54], [-9.81, 6.13, 7.55], [-11.05, 8.31, 7.56], [-7.3, 6.22, 7.55], [-8.55, 8.36, 7.54], [-3.41, 5.69, 9.6], [-4.73, 7.93, 9.68], [-0.94, 5.41, 9.61], [-2.19, 7.75, 9.62], [-11.05, 5.25, 9.7], [-12.32, 7.48, 9.66], [-8.53, 5.42, 9.61], [-9.78, 7.49, 9.65], [-6.06, 5.7, 9.61], [-7.28, 7.76, 9.62], [-11.04, 6.68, 11.92], [-9.47, 8.85, 11.91], [-7.9, 6.61, 11.92], [-6.3, 8.78, 11.91], [-4.72, 6.65, 11.99], [-3.14, 8.79, 11.91], [-1.54, 6.62, 11.92], [-12.61, 8.85, 11.91], [-12.63, 6.65, 14.13], [-11.05, 8.85, 14.13], [-9.47, 6.65, 14.13], [-7.89, 8.81, 14.14], [-6.32, 6.6, 14.16], [-4.73, 8.8, 14.16], [-3.14, 6.61, 14.16], [-1.57, 8.82, 14.14], [-1.57, 6.64, 16.39], [-12.63, 8.84, 16.37], [-11.05, 6.66, 16.37], [-9.47, 8.84, 16.37], [-7.89, 6.63, 16.39], [-6.31, 8.8, 16.39], [-4.73, 6.6, 16.39], [-3.15, 8.8, 16.39], [-4.73, 4.87, 10.79]], "top_of_the_easiest_route_A": [[-3.46, 3.55, 20.86], [-4.74, 1.41, 20.83], [-0.95, 3.27, 20.89], [-2.2, 1.24, 20.91], [-11.06, 3.08, 20.79], [-12.34, 0.94, 20.82], [-8.52, 3.27, 20.89], [-9.78, 0.94, 20.82], [-6.01, 3.55, 20.86], [-7.27, 1.24, 20.91], [-3.16, 2.21, 18.61], [-1.58, 4.44, 18.61], [-12.64, 2.3, 18.58], [-11.06, 4.5, 18.57], [-9.48, 2.3, 18.58], [-7.9, 4.44, 18.61], [-6.32, 2.21, 18.61], [-4.74, 4.38, 18.6], [-3.46, 7.93, 20.86], [-4.74, 5.79, 20.83], [-0.95, 7.64, 20.89], [-2.2, 5.62, 20.91], [-11.06, 7.46, 20.79], [-12.34, 5.32, 20.82], [-8.52, 7.64, 20.89], [-9.78, 5.32, 20.82], [-6.01, 7.93, 20.86], [-7.27, 5.62, 20.91], [-3.16, 6.59, 18.61], [-1.58, 8.82, 18.61], [-12.64, 6.68, 18.58], [-11.06, 8.88, 18.57], [-9.48, 6.68, 18.58], [-7.9, 8.82, 18.61], [-6.32, 6.59, 18.61], [-4.74, 8.76, 18.6], [-2.28, 1.83, 1.39], [-3.54, 4.06, 1.38], [-12.37, 1.73, 1.34], [-1.01, 3.97, 1.37], [-9.83, 1.74, 1.34], [-11.1, 3.91, 1.33], [-7.29, 1.84, 1.4], [-8.56, 3.97, 1.37], [-4.79, 1.88, 1.38], [-6.04, 4.06, 1.39], [-7.36, 3.28, 3.44], [-8.62, 1.07, 3.43], [-4.83, 3.29, 3.44], [-6.09, 1.1, 3.46], [-2.31, 3.27, 3.43], [-3.57, 1.09, 3.45], [-12.42, 3.24, 3.4], [-1.04, 1.06, 3.42], [-9.89, 3.24, 3.4], [-11.15, 1.04, 3.4], [-6.14, 2.56, 5.49], [-7.4, 0.36, 5.52], [-3.6, 2.53, 5.48], [-4.87, 0.34, 5.5], [-1.07, 2.51, 5.48], [-2.33, 0.33, 5.5], [-11.2, 2.51, 5.47], [-12.46, 0.32, 5.48], [-8.67, 2.54, 5.49], [-9.94, 0.33, 5.47], [-4.92, 1.82, 7.51], [-6.25, 4.1, 7.47], [-2.36, 1.77, 7.53], [-3.65, 3.99, 7.52], [-12.5, 1.73, 7.57], [-1.08, 3.94, 7.53], [-9.99, 1.78, 7.53], [-11.25, 3.94, 7.54], [-7.45, 1.88, 7.57], [-8.75, 4.02, 7.53], [-3.7, 1.19, 9.6], [-5.21, 3.37, 9.4], [-1.21, 0.89, 9.67], [-2.3, 3.23, 9.53], [-11.26, 0.9, 9.66], [-12.51, 3.05, 9.7], [-8.76, 1.16, 9.6], [-10.01, 3.2, 9.61], [-6.28, 1.25, 9.66], [-7.57, 3.48, 9.65], [-10.98, 2.28, 11.92], [-9.38, 4.43, 11.9], [-7.8, 2.19, 11.91], [-6.2, 4.39, 11.92], [-4.7, 2.16, 11.96], [-2.95, 4.51, 12.06], [-1.48, 2.26, 11.94], [-12.54, 4.49, 11.93], [-12.58, 2.27, 14.13], [-10.98, 4.46, 14.13], [-9.42, 2.25, 14.13], [-7.83, 4.42, 14.12], [-6.27, 2.21, 14.15], [-4.68, 4.4, 14.17], [-3.1, 2.25, 14.16], [-1.48, 4.46, 14.2], [-1.53, 2.25, 16.4], [-12.59, 4.47, 16.38], [-11.02, 2.28, 16.37], [-9.44, 4.46, 16.37], [-7.86, 2.24, 16.38], [-6.28, 4.42, 16.39], [-4.7, 2.22, 16.39], [-3.12, 4.43, 16.4], [-2.28, 6.21, 1.39], [-3.54, 8.44, 1.39], [-12.37, 6.12, 1.34], [-1.01, 8.35, 1.37], [-9.84, 6.12, 1.34], [-11.1, 8.29, 1.33], [-7.29, 6.22, 1.4], [-8.56, 8.35, 1.38], [-4.79, 6.26, 1.38], [-6.03, 8.44, 1.4], [-7.35, 7.66, 3.46], [-8.63, 5.46, 3.41], [-4.83, 7.66, 3.46], [-6.09, 5.48, 3.45], [-2.31, 7.65, 3.44], [-3.57, 5.48, 3.45], [-12.42, 7.62, 3.4], [-1.04, 5.44, 3.42], [-9.89, 7.62, 3.4], [-11.15, 5.43, 3.39], [-6.13, 6.93, 5.53], [-7.43, 4.76, 5.46], [-3.6, 6.91, 5.52], [-4.87, 4.75, 5.49], [-1.08, 6.89, 5.49], [-2.33, 4.71, 5.49], [-11.2, 6.89, 5.46], [-12.45, 4.7, 5.46], [-8.68, 6.92, 5.48], [-9.95, 4.71, 5.46], [-4.9, 6.22, 7.6], [-6.18, 8.43, 7.58], [-2.37, 6.13, 7.57], [-3.63, 8.39, 7.57], [-12.49, 6.12, 7.56], [-1.11, 8.3, 7.57], [-10.0, 6.16, 7.52], [-11.25, 8.31, 7.54], [-7.47, 6.26, 7.55], [-8.73, 8.4, 7.54], [-3.74, 5.42, 9.66], [-4.93, 7.84, 9.67], [-1.13, 5.33, 9.65], [-2.48, 7.54, 9.63], [-11.24, 5.29, 9.65], [-12.52, 7.46, 9.68], [-8.74, 5.56, 9.59], [-9.99, 7.6, 9.6], [-6.24, 5.73, 9.68], [-7.5, 7.84, 9.64], [-10.96, 6.66, 11.91], [-9.4, 8.81, 11.9], [-7.81, 6.57, 11.91], [-6.26, 8.72, 11.92], [-4.65, 6.61, 11.95], [-3.08, 8.8, 11.92], [-1.45, 6.69, 11.91], [-12.56, 8.87, 11.92], [-12.57, 6.66, 14.14], [-11.0, 8.84, 14.13], [-9.42, 6.63, 14.13], [-7.84, 8.79, 14.14], [-6.26, 6.59, 14.15], [-4.68, 8.79, 14.16], [-3.1, 6.64, 14.18], [-1.52, 8.83, 14.15], [-1.54, 6.65, 16.4], [-12.6, 8.85, 16.37], [-11.02, 6.66, 16.37], [-9.44, 8.84, 16.37], [-7.86, 6.62, 16.38], [-6.28, 8.79, 16.39], [-4.7, 6.6, 16.39], [-3.12, 8.81, 16.39], [-3.85, 3.48, 10.65]]}, "notes_on_the_results": {"doubts": ["For C as an interstitial, at the interface: at its highest point along [1-21] the two sides have sheared by 0.4 Å, which one defect couldn't do to a wide interface, so that barrier may depend on the cell's width."]}, "run_times": ["search for forms and paths on the learned potential PET-MAD, 11 runs (108 to 185 atoms): 1 to 559 s each on 8 vCPUs (AMD EPYC, Intel Xeon).", "search for forms and paths on the learned potential PET-MAD (185 atoms): 1,446 s on 16 vCPUs (Intel Xeon).", "force constants on the learned potential PET-MAD, from which DFT's optimiser starts, 8 runs (184 to 185 atoms): 68 to 289 s each on 8 vCPUs (AMD EPYC, Intel Xeon).", "r²SCAN relaxations of forms, paths and saddles in the DFT code, 9 runs (184 to 185 atoms): 40 to 240 s each on one H100.", "r²SCAN single point, with a search for lower electronic states, in the DFT code, 16 runs (108 to 185 atoms): 36 to 60 s each on one H100.", "PBEsol stresses of the perfect crystal, for its lattice, in the DFT code (1 atoms): 4 s on 16 vCPUs (AMD EPYC).", "PBEsol single point, with a search for lower electronic states, in the DFT code, 8 runs (184 to 185 atoms): 27 to 38 s each on one H100.", "RPBE stresses of the perfect crystal, for its lattice, in the DFT code (1 atoms): 5 s on 16 vCPUs (AMD EPYC).", "RPBE single point, with a search for lower electronic states, in the DFT code, 8 runs (184 to 185 atoms): 28 to 37 s each on one H100.", "r²SCAN single point, with a search for lower electronic states, in the DFT code (184 atoms): 65 s on one H200.", "r²SCAN relaxations of forms, paths and saddles in the DFT code, 3 runs (108 to 109 atoms): 204 to 756 s each on 8 vCPUs (AMD EPYC, Intel Xeon).", "PBEsol single point, with a search for lower electronic states, in the DFT code, 4 runs (108 to 109 atoms): 364 to 705 s each on 8 vCPUs (AMD EPYC, AMD EPYC 9755, Intel Xeon).", "RPBE single point, with a search for lower electronic states, in the DFT code, 4 runs (108 to 109 atoms): 389 to 786 s each on 8 vCPUs (AMD EPYC, AMD EPYC 9755).", "r²SCAN single point, with a search for lower electronic states, in the DFT code (108 atoms): 371 s on 16 vCPUs (AMD EPYC)."]}